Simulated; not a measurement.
{"formula": "Ag9GaS6", "space_group": "P1", "property": "effective masses", "method": {"name": "r²SCAN without spin–orbit coupling or phonons, as the bare bands' conductivity masses, averaged over each edge's carriers at 300 K", "program": "The DFT code and BoltzTraP2 26.3.1"}, "notes": ["A carrier's mass is the harmonic mean over directions.", "The distance to the next band is the least at one k-point, among the states within 0.1 eV of the edge.", "The remaining notes are on the crystal's structure and ground state.", "r²SCAN puts Cu's and Ag's filled d levels too high, so such a compound's gap is typically 0.6 to 1.1 eV too narrow, and can close."], "caution": "Some of these results are doubtful; see the notes after them.", "values": {"electron_mass_mₑ": 0.13, "electron_masses_by_direction_mₑ": {"at 8° from [110]": 0.11, "at 21° from [1−10]": 0.13, "at 13° from c": 0.17}, "electron_density_of_states_mass_mₑ": 0.12, "effective_density_of_conduction_states_at_300_K_per_cm3": 1e+18, "conduction_bottom_at": "Γ", "distance_to_the_next_conduction_band_eV": 2.36, "hole_mass_mₑ": 1.3, "hole_masses_by_direction_mₑ": {"at 19° from [110]": 0.97, "at 5° from [1−10]": 1.4, "at 18° from the normal to the ab plane": 2.0}, "hole_density_of_states_mass_mₑ": 2.1, "effective_density_of_valence_states_at_300_K_per_cm3": 7.7e+19, "valence_top_at": "Γ", "distance_to_the_next_valence_band_eV": 0.02}, "structure": {"cell": {"a": 7.569, "b": 7.614, "c": 7.651, "alpha": 89.96, "beta": 60.43, "gamma": 60.32}, "sites": [["Ag", "1a", 0, 0, 0], ["Ag", "1a", 0.0283, 0.1967, 0.6112], ["Ag", "1a", 0.2842, 0.7417, 0.5503], ["Ag", "1a", 0.3285, 0.9634, 0.1316], ["Ag", "1a", 0.4809, 0.5061, 0.0033], ["Ag", "1a", 0.5205, 0.9855, 0.5415], ["Ag", "1a", 0.6091, 0.344, 0.5738], ["Ag", "1a", 0.6783, 0.0521, 0.8531], ["Ag", "1a", 0.9305, 0.6208, 0.5372], ["Ga", "1a", 0.9487, 0.5071, 0.0472], ["S", "1a", 0.1801, 0.3894, 0.6857], ["S", "1a", 0.2066, 0.3651, 0.154], ["S", "1a", 0.4657, 0.7339, 0.7658], ["S", "1a", 0.6931, 0.3978, 0.1918], ["S", "1a", 0.7125, 0.8688, 0.1458], ["S", "1a", 0.9751, 0.9537, 0.4579]], "relaxed_in": "r²SCAN", "starting_structure": "a guess, made by putting other elements into another crystal's structure, and relaxing or resizing it with learned potentials"}, "ground_state": {"method": "r²SCAN", "program": "dft", "energy_above_hull_meV_per_atom": 0, "magnetic_order": "none"}, "notes_on_the_results": {"notes": ["The gap of these bands, 0.38 eV, is well under HSE06's with spin–orbit coupling, 0.87, so a light band's mass is probably too light."], "on_the_method": {"known_error": "These bands' gap is far from HSE06's, which our tests don't cover, and a light band's mass can then be off by a factor of two or more."}}, "run_times": {"this_property": ["r²SCAN single point with band energies, 6 runs (16 atoms, 4×4×4 k-mesh): from 13 s (bands at 1 k-point) to 53 s (bands at 320 k-points) on 16 vCPUs (AMD EPYC), summing to 3.7 min.", "BoltzTraP2, band interpolation and Boltzmann transport (16 atoms, 6 bands, 603 irreducible k-points): 14 s on 4 vCPUs (AMD EPYC).", "Together these used 60 vCPU-minutes."]}}